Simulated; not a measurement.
{"property": "how strain changes a point defect's energies", "host": "silicon", "formula": "Si", "defect": "Au on a site of Si paired with Sb on a site of Si", "symbol": "Au_Si–Sb_Si", "method": "Plane-wave PAW DFT, in a supercell of 256 sites with one k-point away from Γ, Gaussian smearing of 0.01 eV and no symmetry, at 0 K and without vibrations, dispersion or spin–orbit coupling. Each charge starts from its own lowest site, structure and spin, which a search of many sites, rebonded shapes and random moves had found in r²SCAN and HSE06, without strain and with an older build. Other low shapes or spins were tried again here, and any that came lower was taken. HSE06 relaxed the atoms to 0.005 eV/Å without strain, and to 0.01 at each strain of the series. DD-r²SCAN and r²SCAN each moved the atoms again, without strain. Each method has its own lattice and elastic constants, and its cutoff's middle is 390 eV in HSE06, 450 eV in DD-r²SCAN and 450 eV in r²SCAN. DD-r²SCAN is a dielectric-dependent global hybrid on r²SCAN, whose 8.5% of exact exchange is the inverse of r²SCAN's optical permittivity. G₀W₀ gives only the slope of the host's gap, on r²SCAN's orbitals and lattice and among 6×6×6 k-points, and warned that its gap or screening isn't converged. Each relaxed cell was searched for lower electronic states, with an open shell's net spin held. A strained one starts from the unstrained structure and magnetic order, so another form may come lower under strain. Dipoles come from the stress less the perfect supercell's, averaged over the defect's own symmetry. Charged formation energies have Kumagai and Oba's correction, with r²SCAN's static permittivity and its slope in the strain. Their dipoles take the band edge's own slope, in place of the program's estimated offset.", "known_error": "Against measurements, and as a share of their mean size, HSE06 missed the volumes of 12 dopants in Si, Ge, GaAs and diamond by 20% on average, the pressure shifts of 16 levels in Si, Ge, GaAs and InP by 19%, and the traceless dipoles of 6 defects in Si and diamond by 26%, with every clear sign right. Most of those levels' shifts are largely the band's own. No other host was checked, and so no oxide or nitride.", "definitions": "Strain and stress are positive in tension. The conventional cell's a lies along x and its b in the plane of x and y, and tensors are listed as xx, yy, zz, yz, xz and xy. The elastic dipole is minus the formation energy's slope in the strain, with the atoms' chemical potentials fixed. The relaxation volume is that energy's slope in the pressure, where 1 Å³ is 6.24 meV/GPa. It's the crystal's change of volume at a fixed number of sites. An atom's listed neighbours are only its nearest, and may leave out bonds that are over about a tenth longer. A charged defect's values depend on where its electrons go, and have the Fermi level tied to the valence band's top unless they name the conduction band. Where a strain splits either edge, dipoles and slopes take its mean, while the series takes the highest valence state and the lowest conduction one. Under biaxial strain the crystal is a film on the named plane with a free face, and under uniaxial stress a bar along the named direction with free sides, both by linear elasticity. Planes or directions that are alike in HSE06 are listed apart where another method tells them apart. They may be alike only by chance. Otherwise that method's state has less symmetry, or a slight distortion was averaged away in HSE06, and then which of them is singled out is arbitrary. Slopes are for the printed orientation under each equivalent plane or direction. The series takes at each sign the one that lowers the energy most, as if the defect could turn. Each charge is oriented and turned by itself, so the difference of two charges' printed slopes needn't be a level's.", "notes": ["At the charge +1: Another spin lay close in the search, so the spin is uncertain.", "At the charge 0: Another spin lay close in the search, so the spin is uncertain.", "At a biaxial strain of +1% in HSE06, the charge +1 may have changed its form, as its energy is 17 meV lower than the stresses account for."], "host_crystal": {"space_group": "Fd-3m", "a_b_c_Å": {"HSE06": [5.439, 5.439, 5.439], "DD-r²SCAN": [5.438, 5.438, 5.438], "r²SCAN": [5.444, 5.444, 5.444]}, "volume_per_atom_Å3": {"HSE06": 20.11, "DD-r²SCAN": 20.1, "r²SCAN": 20.17}, "bulk_modulus_GPa": {"HSE06": 98, "DD-r²SCAN": 99, "r²SCAN": 97}, "elastic_constants_in_HSE06_GPa": {"C11": 169, "C12": 63, "C44": 81}, "band_gap_eV": {"HSE06": 1.14, "DD-r²SCAN": 1.13, "r²SCAN": 0.77}, "gap_under_pressure_meV_per_GPa": {"HSE06": -17.8, "DD-r²SCAN": -17.0, "r²SCAN": -17.7, "G₀W₀": -15.4}, "dipole_to_add_per_unit_charge_for_the_conduction_band_in_HSE06_eV": [-1.7, -1.7, -1.7, 0.0, 0.0, 0.0]}, "states": [{"charge": 1, "net_spin_μB": 1, "structure_in_HSE06": {"point_group_within_0.04_Å": "m", "in_words": "One Sb has 3 Si at 2.52 to 2.54 Å and 1 Au at 2.62 Å, and lies on a site of Si, which in the perfect crystal has 4 neighbours at a mean 2.35 Å. One Au has 3 Si at 2.41 to 2.42 Å and 1 Sb at 2.62 Å, and lies on a site of Si, which in the perfect crystal has 4 neighbours at a mean 2.35 Å. The largest moments, in μB, are 0.21 on Si and 0.19 on Au.", "nearest_atoms_Å": ["Sb -0.76 0.75 -0.75", "Au 0.76 -0.75 0.75", "Si 2.24 0.64 2.04", "Si 2.24 -2.04 -0.64", "Si -0.71 -2.12 2.12", "Si -2.18 -0.74 -2.21", "Si -2.18 2.21 0.73", "Si 0.78 2.18 -2.19"]}, "elastic_dipole_eV": {"HSE06": [13.4, 6.9, 6.9, -5.8, 2.5, -2.5], "DD-r²SCAN": [11.2, 11.2, 5.0, -4.5, 4.5, -2.1], "r²SCAN": [11.2, 11.2, 5.0, -4.3, 4.3, -2.1]}, "relaxation_volume_Å3": {"HSE06": 14.8, "DD-r²SCAN": 14.8, "r²SCAN": 15.1}, "relaxation_volume_with_the_Fermi_level_at_the_conduction_band_Å3": {"HSE06": 12.0, "DD-r²SCAN": 12.1, "r²SCAN": 12.3}, "slopes_of_the_formation_energy": {"meV_per_%_of_biaxial_strain": {"(0 0 1)": {"HSE06": -152, "DD-r²SCAN": -187, "r²SCAN": -187}, "(0 1 0)": {"HSE06": -152, "DD-r²SCAN": -80, "r²SCAN": -80}, "(1 0 0)": {"HSE06": -38, "DD-r²SCAN": -80, "r²SCAN": -80}}, "meV_per_%_of_strain_under_uniaxial_stress": {"[1 1 0]": {"HSE06": -44, "DD-r²SCAN": -66, "r²SCAN": -65}, "[1 -1 0]": {"HSE06": -98, "DD-r²SCAN": -110, "r²SCAN": -110}, "[1 0 -1]": {"HSE06": -44, "DD-r²SCAN": 10, "r²SCAN": 8}, "[0 1 1]": {"HSE06": 44, "DD-r²SCAN": 10, "r²SCAN": 8}, "[1 0 1]": {"HSE06": -98, "DD-r²SCAN": -85, "r²SCAN": -83}, "[0 1 -1]": {"HSE06": -79, "DD-r²SCAN": -85, "r²SCAN": -83}}}}, {"charge": 0, "net_spin_μB": 0, "structure_in_HSE06": {"point_group_within_0.04_Å": "m", "in_words": "One Sb has 3 Si at 2.51 to 2.54 Å and 1 Au at 2.64 Å, and lies on a site of Si, which in the perfect crystal has 4 neighbours at a mean 2.35 Å. One Au has 3 Si at 2.36 to 2.40 Å and 1 Sb at 2.64 Å, and lies 0.28 Å from a site of Si, which in the perfect crystal has 4 neighbours at a mean 2.35 Å.", "nearest_atoms_Å": ["Sb -0.75 0.75 -0.78", "Au 0.75 -0.75 0.78", "Si -0.76 -2.23 1.84", "Si 2.23 0.76 1.84", "Si 2.09 -2.09 -0.69", "Si -2.23 2.23 0.62", "Si -2.18 -0.73 -2.27", "Si 0.73 2.18 -2.27"]}, "Bader_charges_and_volumes_in_HSE06": "Sb -0.19 e and 28.9 Å³; Au -1.18 e and 28.3 Å³", "elastic_dipole_eV": {"HSE06": [12.2, 12.2, 1.5, -3.9, 3.9, 1.9], "DD-r²SCAN": [12.3, 12.3, 1.7, -3.9, 3.9, 1.8], "r²SCAN": [12.2, 12.2, 1.8, -3.7, 3.7, 1.8]}, "relaxation_volume_Å3": {"HSE06": 14.1, "DD-r²SCAN": 14.2, "r²SCAN": 14.5}, "slopes_of_the_formation_energy": {"meV_per_%_of_biaxial_strain": {"(0 0 1)": {"HSE06": -232, "DD-r²SCAN": -234, "r²SCAN": -231}, "(0 1 0), (1 0 0)": {"HSE06": -47, "DD-r²SCAN": -49, "r²SCAN": -51}}, "meV_per_%_of_strain_under_uniaxial_stress": {"[1 1 0]": {"HSE06": -128, "DD-r²SCAN": -129, "r²SCAN": -127}, "[1 -1 0]": {"HSE06": -89, "DD-r²SCAN": -90, "r²SCAN": -89}, "[1 0 -1], [0 1 1]": {"HSE06": 19, "DD-r²SCAN": 18, "r²SCAN": 16}, "[1 0 1], [0 1 -1]": {"HSE06": -63, "DD-r²SCAN": -65, "r²SCAN": -63}}}}, {"charge": -1, "net_spin_μB": 1, "structure_in_HSE06": {"point_group_within_0.04_Å": "m", "in_words": "One Sb has 3 Si at 2.53 Å and 1 Au at 2.64 Å, and lies on a site of Si, which in the perfect crystal has 4 neighbours at a mean 2.35 Å. One Au has 3 Si at 2.35 to 2.39 Å and 1 Sb at 2.64 Å, and lies 0.32 Å from a site of Si, which in the perfect crystal has 4 neighbours at a mean 2.35 Å. The largest moments, in μB, are 0.21 on Au and 0.19 on Si.", "nearest_atoms_Å": ["Sb -0.74 0.74 -0.80", "Au 0.74 -0.74 0.80", "Si -0.80 -2.12 1.92", "Si 2.12 0.80 1.92", "Si 2.01 -2.01 -0.77", "Si -2.23 -0.68 -2.28", "Si 0.68 2.23 -2.28", "Si -2.23 2.23 0.61"]}, "elastic_dipole_eV": {"HSE06": [10.4, 10.4, 6.6, -2.4, 2.4, 2.1], "DD-r²SCAN": [10.4, 10.4, 6.7, -2.4, 2.4, 2.1], "r²SCAN": [10.3, 10.3, 6.6, -2.4, 2.4, 2.1]}, "relaxation_volume_Å3": {"HSE06": 15.0, "DD-r²SCAN": 14.9, "r²SCAN": 15.1}, "relaxation_volume_with_the_Fermi_level_at_the_conduction_band_Å3": {"HSE06": 17.8, "DD-r²SCAN": 17.6, "r²SCAN": 17.9}, "slopes_of_the_formation_energy": {"meV_per_%_of_biaxial_strain": {"(0 0 1)": {"HSE06": -159, "DD-r²SCAN": -159, "r²SCAN": -158}, "(0 1 0), (1 0 0)": {"HSE06": -93, "DD-r²SCAN": -95, "r²SCAN": -94}}, "meV_per_%_of_strain_under_uniaxial_stress": {"[1 1 0]": {"HSE06": -97, "DD-r²SCAN": -97, "r²SCAN": -96}, "[1 -1 0]": {"HSE06": -52, "DD-r²SCAN": -52, "r²SCAN": -52}, "[1 0 -1], [0 1 1]": {"HSE06": -18, "DD-r²SCAN": -19, "r²SCAN": -19}, "[1 0 1], [0 1 -1]": {"HSE06": -69, "DD-r²SCAN": -71, "r²SCAN": -69}}}}], "levels": [{"transition": "(+1/0)", "above_the_valence_band_eV": {"HSE06": 0.29, "DD-r²SCAN": 0.3, "r²SCAN": 0.16}, "growth_of_its_distance_from_the_valence_band_meV_per_GPa": {"HSE06": -5, "DD-r²SCAN": -4, "r²SCAN": -4}, "growth_of_its_distance_from_the_conduction_band_meV_per_GPa": {"HSE06": -13, "DD-r²SCAN": -13, "r²SCAN": -14}}, {"transition": "(0/-1)", "above_the_valence_band_eV": {"HSE06": 0.79, "DD-r²SCAN": 0.74, "r²SCAN": 0.58}, "growth_of_its_distance_from_the_valence_band_meV_per_GPa": {"HSE06": 5, "DD-r²SCAN": 5, "r²SCAN": 4}, "growth_of_its_distance_from_the_conduction_band_meV_per_GPa": {"HSE06": -23, "DD-r²SCAN": -22, "r²SCAN": -21}}], "agreement_of_the_methods": "Each of the defect's volumes and slopes has 3 methods. Of the 30 that aren't close to zero, they differ on the sign of 1 (the uniaxial slope for the charge +1 on [1 0 -1]), and their range is a median 6% of the largest size. They agree on the order of the charges' volumes.", "series_in_HSE06": {"hydrostatic_pressure": {"volume_change_%": [-1.5, 0.0, 1.5], "pressure_GPa": [1.52, 0.0, -1.42], "band_gap_eV": [1.109, 1.136, 1.162], "charge_+1": {"change_in_formation_energy_meV": [138, 0, -135], "the_same_at_the_conduction_band_meV": [111, 0, -109], "mean_distance_from_Sb_to_its_3_nearest_Si_Å": [2.519, 2.53, 2.541], "mean_distance_from_Au_to_its_3_nearest_Si_Å": [2.401, 2.412, 2.423]}, "charge_0": {"change_in_formation_energy_meV": [131, 0, -128], "mean_distance_from_Sb_to_its_3_nearest_Si_Å": [2.52, 2.532, 2.543], "mean_distance_from_Au_to_its_3_nearest_Si_Å": [2.365, 2.374, 2.384]}, "charge_-1": {"change_in_formation_energy_meV": [138, 0, -136], "mean_distance_from_Sb_to_its_3_nearest_Si_Å": [2.52, 2.531, 2.542], "mean_distance_from_Au_to_its_3_nearest_Si_Å": [2.354, 2.362, 2.371]}, "(+1/0)_above_the_valence_band_eV": [0.284, 0.291, 0.298], "(0/-1)_above_the_valence_band_eV": [0.796, 0.788, 0.781]}, "biaxial_strain_on_(0 0 1)_unless_another_is_named": {"strain_%": [-2.0, -1.0, 0.0, 1.0, 2.0], "stress_GPa": [-3.92, -1.9, 0.0, 1.8, 3.49], "volume_change_per_unit_strain": 1.26, "band_gap_eV": [0.89, 1.015, 1.136, 0.965, 0.799], "rise_of_the_valence_top_beyond_its_mean_slope_meV": [97, 46, 0, 86, 169], "what_spin–orbit_coupling_would_add_to_that_rise_meV": [0, 0, 0, -14, -16], "charge_+1": {"plane": ["(1 0 0)", "(1 0 0)", null, "(0 0 1)", "(0 0 1)"], "change_in_formation_energy_meV": [82, 60, 0, -115, -249], "the_same_at_the_conduction_band_meV": [-164, -61, 0, -286, -586], "mean_distance_from_Sb_to_its_3_nearest_Si_Å": [2.519, 2.525, 2.53, 2.542, 2.553], "mean_distance_from_Au_to_its_3_nearest_Si_Å": [2.387, 2.4, 2.412, 2.422, 2.431]}, "charge_0": {"plane": ["(0 1 0)", "(0 1 0)", null, "(0 0 1)", "(0 0 1)"], "change_in_formation_energy_meV": [40, 31, 0, -238, -479], "mean_distance_from_Sb_to_its_3_nearest_Si_Å": [2.512, 2.522, 2.532, 2.542, 2.553], "mean_distance_from_Au_to_its_3_nearest_Si_Å": [2.358, 2.366, 2.374, 2.383, 2.391]}, "charge_-1": {"plane": ["(0 1 0)", "(0 1 0)", null, "(0 0 1)", "(0 0 1)"], "change_in_formation_energy_meV": [40, 31, 0, -253, -514], "mean_distance_from_Sb_to_its_3_nearest_Si_Å": [2.512, 2.522, 2.531, 2.541, 2.551], "mean_distance_from_Au_to_its_3_nearest_Si_Å": [2.348, 2.355, 2.362, 2.369, 2.376]}, "(+1/0)_above_the_valence_band_eV": [0.249, 0.263, 0.291, 0.169, 0.061], "(0/-1)_above_the_valence_band_eV": [0.788, 0.788, 0.788, 0.773, 0.753]}, "uniaxial_stress_along_[1 1 0]_unless_another_is_named": {"strain_%": [-1.0, 0.0, 1.0], "stress_GPa": [-1.76, 0.0, 1.7], "volume_change_per_unit_strain": 0.59, "band_gap_eV": [1.027, 1.136, 1.048], "rise_of_the_valence_top_beyond_its_mean_slope_meV": [74, 0, 40], "what_spin–orbit_coupling_would_add_to_that_rise_meV": [-13, 0, -5], "charge_+1": {"direction": ["[0 1 1]", null, "[1 -1 0]"], "change_in_formation_energy_meV": [24, 0, -78], "the_same_at_the_conduction_band_meV": [-85, 0, -166], "mean_distance_from_Sb_to_its_3_nearest_Si_Å": [2.525, 2.53, 2.535], "mean_distance_from_Au_to_its_3_nearest_Si_Å": [2.406, 2.412, 2.416]}, "charge_0": {"direction": ["[1 0 -1]", null, "[1 1 0]"], "change_in_formation_energy_meV": [-59, 0, -127], "mean_distance_from_Sb_to_its_3_nearest_Si_Å": [2.524, 2.532, 2.538], "mean_distance_from_Au_to_its_3_nearest_Si_Å": [2.369, 2.374, 2.379]}, "charge_-1": {"direction": ["[1 0 -1]", null, "[1 1 0]"], "change_in_formation_energy_meV": [-78, 0, -137], "mean_distance_from_Sb_to_its_3_nearest_Si_Å": [2.525, 2.531, 2.537], "mean_distance_from_Au_to_its_3_nearest_Si_Å": [2.358, 2.362, 2.367]}, "(+1/0)_above_the_valence_band_eV": [0.208, 0.291, 0.242], "(0/-1)_above_the_valence_band_eV": [0.77, 0.788, 0.779]}}, "run_times": ["r²SCAN relaxation and search for lower states of the perfect supercell, in the DFT code (256 atoms): 158 s on 16 vCPUs (AMD EPYC).", "r²SCAN relaxation, in the DFT code, 4 runs (256 atoms): 265 to 964 s each on 8 vCPUs (AMD EPYC 9755).", "HSE06 relaxation and search for lower states of the perfect supercell, in the DFT code (256 atoms): 30 s on one H200.", "HSE06 relaxation, in the DFT code, 4 runs (256 atoms): 19 to 27 s each on one H100.", "HSE06 relaxation and search for lower states, in the DFT code, 4 runs (256 atoms): 49 to 66 s each on one H100.", "HSE06 relaxations and searches for lower states under strain of the perfect supercell, in the DFT code, 3 runs (256 atoms): 59 to 105 s each on one H100.", "HSE06 relaxations and searches for lower states under strain of the perfect supercell, in the DFT code, 5 runs (256 atoms): 56 to 110 s each on one H200.", "HSE06 relaxations and searches for lower states under strain, in the DFT code, 3 runs (256 atoms): 313 to 337 s each on one H100.", "DD-r²SCAN relaxation and search for lower states of the perfect supercell, in the DFT code (256 atoms): 47 s on one H200.", "DD-r²SCAN relaxation and search for lower states, in the DFT code, 3 runs (256 atoms): 66 to 135 s each on one H100.", "r²SCAN relaxation and search for lower states, in the DFT code, 3 runs (256 atoms): 529 to 1,855 s each on 16 vCPUs (AMD EPYC 9755, Intel Xeon 6975P-C)."]}